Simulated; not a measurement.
{"material": "P4/nmm NdSF(001) on R-3 ZnPdF₆(11-20)", "family": "junctions of semiconductors and insulators", "design": {"substrate": "ZnPdF6", "film": "NdSF", "fit": 1}, "method": "One abrupt interface between two stoichiometric slabs in vacuum, at 0 K, with the film strained to the substrate. Indices are on the axes of each space group's standard setting. Each crystal was relaxed beforehand in r²SCAN+rVV10 in VASP. The learned potential PET-MAD ranked its faces and endings, and with D3 chose the arrangement, and but for magnetic metals and some other magnets set the film's thinning and inner displacements and each slab's far face, which DFT holds as they are. r²SCAN+rVV10 in our DFT code (PAW, 480 eV, dipole correction) relaxed up to 6 Å on each side of the interface, and the same atoms of each slab alone, for up to three pairs of endings. The values are those of the pair with the highest work of separation less the cost of its two cuts, which is the potential's less what the bare slabs gain in DFT. Band edges are those of the unstrained bulk crystals in HSE06, plus any spin–orbit shift from r²SCAN in VASP, lined up by the atoms' potentials in each slab's middle, and followed to the interface along any field there.", "check_against_measurements": {"summary": "The valence offsets were compared with published measurements on 103 pairs, whatever face was measured, and the conduction offsets on 40, many of them derived from measured gaps. They were 0.91 and 0.93 eV off (root mean square). Half of the valence offsets were within 0.38 eV, but 19 missed by over 1 eV, and the worst by 3.9 eV. Sorted afterwards, those with a face that is said to be made neutral by a partly filled plane, or with a warning of a field, did no better than predicting no change, and those with a gap of over 6 eV were about 1.2 eV off. The work and the dipole are unchecked. About a fifth of the library was added after this comparison: most of its magnets, ordered alloys and semimetals, every crystal of over 24 atoms, and those with Pr, Nd or a noble gas.", "properties": {"valence offset": {"bar": "missed, with a mean error in a change of 0.92 eV, against a bar of 0.35 and 1.76 for predicting no change", "least_change_taken_as_resolved": "0.95 eV"}, "conduction offset": {"bar": "missed, with a mean error in a change of 0.70 eV, against a bar of 0.35 and 1.42 for predicting no change", "least_change_taken_as_resolved": "0.95 eV"}}}, "known_limit": "Our DFT code often warns that a k-mesh, which is shifted off Γ, lacks the crystal's symmetry. For 107 bulk crystals with that warning, the HSE06 gaps were within 0.1 eV of VASP's. Its effect on the slabs is untested.", "warnings": ["The 4f electrons of Nd are held in the core, as for a trivalent atom, by pslibrary's PAW files with an added f projector that was set by agreement with VASP.", "In real NdSF, 4f levels can lie inside this gap, which may then be narrower, and neither code has them.", "Nothing tests how far the two crystals would react in time, or whether this interface could be grown. Other faces, endings or oxygen contents can give very different values."], "caution": "Some of these results are doubtful; see the notes after them.", "substrate": {"formula": "ZnPdF6", "space_group": "R-3", "lattice_lengths_A": [4.864, 4.864, 13.649], "face": "(11-20)", "cells_in_the_ending": 1, "outer_planes_before_relaxing": "F, F₂ at 0.8 Å, ZnPd at 1.6 Å, F₃ at 2.4 Å (the cut goes through a plane of F₃, and leaves it partly filled, with F)", "on_the_relaxed_bare_face": "each element's outermost atom lies at a depth of 0.0 Å for F, 1.5 Å for Pd and 1.9 Å for Zn", "hse06_gap_eV": 3.9, "r2scan_rvv10_gap_without_spin_orbit_coupling_eV": 2.19, "spin_orbit_coupling_included": true, "bare_ionisation_energy_eV": 11.17, "bare_electron_affinity_eV": 7.27}, "film": {"formula": "NdSF", "space_group": "P4/nmm", "lattice_lengths_A": [3.932, 3.932, 6.899], "face": "(001)", "cells_in_the_ending": 1, "outer_planes_before_relaxing": "S, Nd at 0.9 Å, F₂ at 2.4 Å", "on_the_relaxed_bare_face": "each element's outermost atom lies at a depth of 0.0 Å for S, 1.0 Å for Nd and 2.5 Å for F", "note": "The lattice lengths are the unstrained crystal's, and the bare levels the strained film's.", "hse06_gap_eV": 2.05, "r2scan_rvv10_gap_without_spin_orbit_coupling_eV": 1.61, "spin_orbit_coupling_included": true, "bare_ionisation_energy_eV": 6.95, "bare_electron_affinity_eV": 4.9}, "fit": "5 cells of NdSF(001) on 2 of ZnPdF₆(11-20), with [110] along [1-10-1], in 76.7 Å² and 218 atoms; the film is strained by +4.3% and −4.9% in the plane and +0.7% along its normal", "values": {"valence_offset_eV": 2.76, "conduction_offset_eV": 0.91, "work_of_separation_J_per_m2": 0.55, "shortest_distance_across_A": 2.2, "interface_dipole_eV": -1.46, "alignment": "staggered (type II), with the lower conduction edge in ZnPdF₆ and the higher valence edge in NdSF"}, "standard_errors": {}, "definitions": {"valence_offset_eV": "The film's valence edge less the substrate's.", "conduction_offset_eV": "The film's conduction edge less the substrate's.", "work_of_separation_J_per_m2": "The energy to part the interface into two relaxed slabs, with the film still strained.", "shortest_distance_across_A": "The shortest distance between an atom of the substrate and one of the film.", "interface_dipole_eV": "How far joining raises the film's levels against the substrate's, from where a common vacuum level puts them."}, "search": ["the learned potential PET-MAD, with D3's dispersion, relaxed 32 placings, and has a work of separation of 1.07 J/m² for this one", "ZnPdF₆ ends, before relaxing and in one cell of its face, in F, F₂ at 0.8 Å, ZnPd at 1.6 Å, F₃ at 2.4 Å (the cut goes through a plane of F₃, and leaves it partly filled, with F)", "NdSF ends, before relaxing and in one cell of its face, in S, Nd at 0.9 Å, F₂ at 2.4 Å", "the potential has no spin, and was given La in place of Nd"], "other_endings": [], "bonding": "shortest distance across 2.20 Å (Nd–F, the film's atom first); contacts within 1.17 times their covalent radii and 0.7 Å of both atoms' shortest: Nd–F 5.2 per nm² at 2.20–2.47 Å", "structure": {"cell_A": [[5.347, 0.0, 0.0], [1.842, 14.339, 0.0], [0.0, 0.0, 56.0]], "symbols": "F F F Zn Pd F F F F F F Zn Pd F F F F F F Zn Pd F F F F F F Zn Pd F F F F F F Zn Pd F F F F F F Zn Pd F F F F F F Zn Pd F F F F F F Zn Pd F F F F F F Zn Pd F F F F F F Zn Pd F F F F F F Zn Pd F F F F F F Zn Pd F F F F F F Zn Pd F F F F F F Zn Pd F F F F F F Zn Pd F F F F F F Zn Pd F F F S Nd F F Nd S S Nd F F Nd S S Nd F F Nd S S Nd F F Nd S S Nd F F Nd S S Nd F F Nd S S Nd F F Nd S S Nd F F Nd S S Nd F F Nd S S Nd F F Nd S S Nd F F Nd S S Nd F F Nd S S Nd F F Nd S S Nd F F Nd S S Nd F F Nd S", "substrate_atoms": 128, "positions_from_the_learned_potential_A": [[2.61, 6.74, 7.2], [5.16, 6.72, 7.86], [2.84, 1.88, 8.09], [3.23, 3.45, 9.11], [3.58, 7.19, 8.71], [3.38, 5.34, 9.32], [1.01, 0.54, 9.63], [5.03, 3.04, 9.64], [3.66, 0.55, 10.33], [2.17, 2.97, 10.63], [0.8, 5.3, 10.51], [6.26, 7.19, 11.23], [0.48, 3.59, 11.32], [5.52, 1.85, 12.07], [4.13, 4.15, 12.01], [2.62, 6.6, 12.14], [1.37, 4.16, 12.91], [5.25, 6.62, 12.88], [2.9, 1.75, 12.94], [3.13, 3.58, 13.7], [3.59, 7.17, 13.7], [3.36, 5.42, 14.47], [1.01, 0.56, 14.5], [4.85, 3.01, 14.57], [3.63, 0.57, 15.26], [2.12, 3.03, 15.34], [0.7, 5.33, 15.37], [6.27, 7.17, 16.13], [5.81, 3.58, 16.13], [5.57, 1.84, 16.9], [4.15, 4.14, 16.93], [2.63, 6.6, 17.0], [1.42, 4.16, 17.7], [5.25, 6.61, 17.77], [2.91, 1.75, 17.8], [3.13, 3.58, 18.57], [3.59, 7.17, 18.57], [3.36, 5.42, 19.33], [1.01, 0.56, 19.36], [4.85, 3.01, 19.43], [3.63, 0.57, 20.13], [2.12, 3.03, 20.2], [0.7, 5.33, 20.23], [6.27, 7.17, 21.0], [5.81, 3.58, 21.0], [5.58, 1.83, 21.76], [4.16, 4.13, 21.91], [2.65, 6.7, 21.89], [1.41, 4.16, 22.59], [5.35, 6.47, 22.88], [2.96, 1.67, 22.6], [3.06, 3.46, 23.45], [3.62, 7.18, 23.47], [2.92, 5.55, 24.31], [0.95, 0.52, 24.06], [4.73, 2.82, 24.36], [3.55, 0.41, 25.01], [2.06, 2.91, 25.07], [5.59, 4.9, 25.67], [1.8, 13.9, 25.4], [5.69, 3.0, 26.04], [0.31, 1.13, 26.55], [4.07, 3.16, 26.99], [1.25, 3.14, 27.75], [3.53, 13.91, 7.2], [6.08, 13.89, 7.86], [3.76, 9.05, 8.09], [4.15, 10.62, 9.11], [2.66, 0.02, 8.71], [4.3, 12.51, 9.32], [1.93, 7.71, 9.63], [5.95, 10.21, 9.64], [4.58, 7.72, 10.33], [3.09, 10.14, 10.63], [1.72, 12.47, 10.51], [5.34, 0.02, 11.23], [1.4, 10.76, 11.32], [6.44, 9.02, 12.07], [5.05, 11.32, 12.01], [3.54, 13.77, 12.14], [2.29, 11.33, 12.91], [6.17, 13.79, 12.88], [3.82, 8.92, 12.94], [4.05, 10.75, 13.7], [4.52, 14.34, 13.7], [4.28, 12.59, 14.47], [1.94, 7.73, 14.5], [5.77, 10.18, 14.57], [4.55, 7.74, 15.26], [3.04, 10.2, 15.34], [1.62, 12.5, 15.37], [7.19, 14.34, 16.13], [6.73, 10.75, 16.13], [6.49, 9.01, 16.9], [5.07, 11.31, 16.93], [3.56, 13.77, 17.0], [2.34, 11.33, 17.7], [6.17, 13.78, 17.77], [3.83, 8.92, 17.8], [4.05, 10.75, 18.57], [4.52, 14.34, 18.57], [4.28, 12.59, 19.33], [1.94, 7.73, 19.36], [5.77, 10.18, 19.43], [4.55, 7.74, 20.13], [3.04, 10.2, 20.2], [1.62, 12.5, 20.23], [7.19, 14.34, 21.0], [6.73, 10.75, 21.0], [1.2, 8.98, 21.76], [5.06, 11.33, 21.78], [3.57, 13.74, 21.79], [2.38, 11.32, 22.55], [6.2, 13.69, 22.71], [4.14, 8.83, 22.68], [4.1, 10.75, 23.4], [4.49, 14.29, 23.37], [4.11, 12.63, 24.24], [2.0, 7.99, 24.15], [5.88, 10.35, 24.19], [4.63, 7.54, 25.08], [3.19, 10.4, 25.06], [6.87, 12.4, 26.36], [1.03, 6.47, 24.9], [1.45, 10.17, 25.9], [1.49, 7.15, 26.68], [5.14, 9.61, 26.81], [2.34, 9.9, 27.68], [3.43, 5.35, 48.8], [3.59, 2.48, 47.83], [2.17, 3.91, 46.15], [4.84, 3.91, 46.18], [3.42, 5.35, 44.52], [3.59, 2.48, 43.61], [3.42, 5.35, 41.56], [3.59, 2.48, 40.69], [2.17, 3.92, 39.11], [4.84, 3.92, 39.11], [3.42, 5.35, 37.53], [3.59, 2.48, 36.66], [3.42, 5.35, 34.62], [3.59, 2.48, 33.58], [2.16, 3.88, 32.01], [4.86, 3.91, 32.05], [3.46, 5.45, 30.51], [3.61, 2.43, 29.54], [5.93, 8.22, 48.8], [0.75, 5.35, 47.83], [4.68, 6.78, 46.15], [2.0, 6.78, 46.18], [5.93, 8.22, 44.52], [0.75, 5.35, 43.61], [5.93, 8.22, 41.56], [0.75, 5.35, 40.69], [4.67, 6.78, 39.11], [2.0, 6.78, 39.11], [5.93, 8.22, 37.53], [0.75, 5.35, 36.66], [5.93, 8.22, 34.62], [0.75, 5.36, 33.64], [4.66, 6.68, 32.19], [2.06, 6.66, 32.15], [6.04, 8.26, 28.48], [0.75, 5.46, 29.5], [5.6, 13.96, 48.8], [5.77, 11.08, 47.83], [4.35, 12.52, 46.15], [1.67, 12.52, 46.18], [5.6, 13.95, 44.52], [5.76, 11.09, 43.61], [5.6, 13.95, 41.56], [5.76, 11.09, 40.69], [4.34, 12.52, 39.11], [1.67, 12.52, 39.11], [5.6, 13.95, 37.53], [5.76, 11.09, 36.66], [5.6, 13.95, 34.62], [5.76, 11.06, 33.59], [4.3, 12.55, 32.05], [1.66, 12.56, 32.05], [5.58, 13.94, 30.39], [5.67, 11.22, 29.48], [3.1, 11.09, 48.8], [3.26, 8.22, 47.83], [1.84, 9.65, 46.15], [4.51, 9.65, 46.18], [3.09, 11.08, 44.52], [3.26, 8.22, 43.61], [3.09, 11.09, 41.56], [3.25, 8.22, 40.69], [1.83, 9.65, 39.11], [4.51, 9.65, 39.11], [3.09, 11.09, 37.53], [3.26, 8.22, 36.66], [3.09, 11.09, 34.62], [3.25, 8.24, 33.49], [1.85, 9.78, 32.1], [4.44, 9.79, 32.11], [3.02, 10.96, 30.3], [3.37, 8.13, 29.63], [0.92, 2.48, 48.8], [2.93, 13.95, 47.83], [5.01, 1.05, 46.15], [2.34, 1.04, 46.18], [0.91, 2.48, 44.52], [2.92, 13.95, 43.61], [0.91, 2.48, 41.56], [2.92, 13.96, 40.69], [5.01, 1.05, 39.11], [2.33, 1.05, 39.11], [0.91, 2.48, 37.53], [2.92, 13.95, 36.66], [0.91, 2.48, 34.62], [2.92, 13.95, 33.62], [5.03, 1.04, 32.03], [2.35, 1.01, 32.07], [0.93, 2.55, 30.09], [2.92, 13.94, 29.41]], "relaxed_positions_A": [[2.61, 6.74, 7.2], [5.16, 6.72, 7.86], [2.84, 1.88, 8.09], [3.23, 3.45, 9.11], [3.58, 7.19, 8.71], [3.38, 5.34, 9.32], [1.01, 0.54, 9.63], [5.03, 3.04, 9.64], [3.66, 0.55, 10.33], [2.17, 2.97, 10.63], [0.8, 5.3, 10.51], [6.26, 7.19, 11.23], [0.48, 3.59, 11.32], [5.52, 1.85, 12.07], [4.13, 4.15, 12.01], [2.62, 6.6, 12.14], [1.37, 4.16, 12.91], [5.25, 6.62, 12.88], [2.9, 1.75, 12.94], [3.13, 3.58, 13.7], [3.59, 7.17, 13.7], [3.36, 5.42, 14.47], [1.01, 0.56, 14.5], [4.85, 3.01, 14.57], [3.63, 0.57, 15.26], [2.12, 3.03, 15.34], [0.7, 5.33, 15.37], [6.27, 7.17, 16.13], [5.81, 3.58, 16.13], [5.57, 1.84, 16.9], [4.15, 4.14, 16.93], [2.63, 6.6, 17.0], [1.42, 4.16, 17.7], [5.25, 6.61, 17.77], [2.91, 1.75, 17.8], [3.13, 3.58, 18.57], [3.59, 7.17, 18.57], [3.36, 5.42, 19.33], [1.01, 0.56, 19.36], [4.85, 3.01, 19.43], [3.63, 0.57, 20.13], [2.12, 3.03, 20.2], [0.7, 5.33, 20.23], [6.27, 7.17, 21.0], [5.81, 3.58, 21.0], [5.58, 1.83, 21.75], [4.18, 4.13, 21.9], [2.66, 6.7, 21.82], [1.43, 4.12, 22.56], [5.57, 6.55, 22.9], [2.94, 1.74, 22.63], [3.08, 3.55, 23.55], [3.53, 7.18, 23.47], [2.81, 5.5, 24.29], [0.94, 0.5, 24.1], [4.76, 2.86, 24.35], [3.55, 0.42, 25.01], [2.03, 2.84, 25.09], [5.65, 4.88, 25.67], [1.77, 13.87, 25.45], [5.67, 3.0, 26.06], [0.28, 1.1, 26.54], [4.03, 3.22, 26.92], [1.2, 3.09, 27.78], [3.53, 13.91, 7.2], [6.08, 13.89, 7.86], [3.76, 9.05, 8.09], [4.15, 10.62, 9.11], [2.66, 0.02, 8.71], [4.3, 12.51, 9.32], [1.93, 7.71, 9.63], [5.95, 10.21, 9.64], [4.58, 7.72, 10.33], [3.09, 10.14, 10.63], [1.72, 12.47, 10.51], [5.34, 0.02, 11.23], [1.4, 10.76, 11.32], [6.44, 9.02, 12.07], [5.05, 11.32, 12.01], [3.54, 13.77, 12.14], [2.29, 11.33, 12.91], [6.17, 13.79, 12.88], [3.82, 8.92, 12.94], [4.05, 10.75, 13.7], [4.52, 14.34, 13.7], [4.28, 12.59, 14.47], [1.94, 7.73, 14.5], [5.77, 10.18, 14.57], [4.55, 7.74, 15.26], [3.04, 10.2, 15.34], [1.62, 12.5, 15.37], [7.19, 14.34, 16.13], [6.73, 10.75, 16.13], [6.49, 9.01, 16.9], [5.07, 11.31, 16.93], [3.56, 13.77, 17.0], [2.34, 11.33, 17.7], [6.17, 13.78, 17.77], [3.83, 8.92, 17.8], [4.05, 10.75, 18.57], [4.52, 14.34, 18.57], [4.28, 12.59, 19.33], [1.94, 7.73, 19.36], [5.77, 10.18, 19.43], [4.55, 7.74, 20.13], [3.04, 10.2, 20.2], [1.62, 12.5, 20.23], [7.19, 14.34, 21.0], [6.73, 10.75, 21.0], [1.18, 9.01, 21.76], [5.07, 11.36, 21.72], [3.58, 13.8, 21.78], [2.4, 11.36, 22.5], [6.18, 13.76, 22.68], [4.03, 8.87, 22.68], [4.12, 10.72, 23.33], [4.49, 14.34, 23.37], [4.14, 12.64, 24.15], [2.01, 8.25, 24.52], [5.91, 10.52, 24.08], [4.53, 7.5, 25.1], [3.24, 10.52, 25.02], [6.79, 12.27, 26.25], [0.94, 6.55, 24.86], [1.5, 10.05, 25.71], [1.36, 7.02, 26.72], [5.22, 9.48, 26.65], [2.38, 9.64, 27.4], [3.45, 5.37, 48.6], [3.62, 2.5, 47.63], [2.2, 3.93, 45.95], [4.87, 3.93, 45.97], [3.45, 5.37, 44.32], [3.61, 2.5, 43.4], [3.45, 5.37, 41.36], [3.61, 2.5, 40.49], [2.19, 3.94, 38.91], [4.87, 3.94, 38.91], [3.45, 5.37, 37.33], [3.61, 2.5, 36.46], [3.45, 5.37, 34.42], [3.62, 2.5, 33.48], [2.19, 3.88, 31.88], [4.88, 3.91, 31.94], [3.48, 5.47, 30.48], [3.64, 2.45, 29.45], [5.96, 8.24, 48.6], [0.78, 5.37, 47.63], [4.71, 6.8, 45.95], [2.03, 6.8, 45.97], [5.95, 8.24, 44.32], [0.78, 5.37, 43.4], [5.96, 8.24, 41.36], [0.77, 5.37, 40.49], [4.7, 6.8, 38.91], [2.03, 6.8, 38.91], [5.95, 8.24, 37.33], [0.78, 5.37, 36.46], [5.96, 8.24, 34.42], [0.77, 5.38, 33.5], [4.69, 6.68, 32.07], [2.1, 6.66, 32.04], [6.07, 8.26, 28.43], [0.79, 5.44, 29.45], [5.63, 13.97, 48.6], [5.79, 11.1, 47.63], [4.38, 12.54, 45.95], [1.7, 12.53, 45.97], [5.62, 13.97, 44.32], [5.79, 11.1, 43.4], [5.62, 13.97, 41.36], [5.79, 11.11, 40.49], [4.37, 12.54, 38.91], [1.69, 12.54, 38.91], [5.62, 13.97, 37.33], [5.79, 11.1, 36.46], [5.62, 13.97, 34.42], [5.79, 11.08, 33.49], [4.34, 12.57, 31.92], [1.68, 12.57, 31.95], [5.62, 13.96, 30.38], [5.75, 11.21, 29.37], [3.12, 11.11, 48.6], [3.29, 8.24, 47.63], [1.87, 9.67, 45.95], [4.54, 9.67, 45.97], [3.12, 11.1, 44.32], [3.28, 8.24, 43.4], [3.12, 11.11, 41.36], [3.28, 8.24, 40.49], [1.86, 9.67, 38.91], [4.53, 9.67, 38.91], [3.11, 11.11, 37.33], [3.28, 8.24, 36.46], [3.12, 11.11, 34.42], [3.28, 8.25, 33.34], [1.88, 9.8, 32.0], [4.46, 9.84, 32.01], [3.09, 11.02, 30.39], [3.39, 8.18, 29.58], [0.95, 2.5, 48.6], [2.95, 13.97, 47.63], [5.04, 1.07, 45.95], [2.36, 1.06, 45.97], [0.94, 2.5, 44.32], [2.95, 13.97, 43.4], [0.94, 2.5, 41.36], [2.95, 13.97, 40.49], [5.03, 1.07, 38.91], [2.36, 1.07, 38.91], [0.94, 2.5, 37.33], [2.95, 13.97, 36.46], [0.94, 2.5, 34.42], [2.95, 13.98, 33.5], [5.06, 1.08, 31.9], [2.37, 1.05, 31.95], [0.96, 2.53, 30.18], [2.95, 13.96, 29.37]], "largest_force_eV_per_A": 0.055}, "notes_on_the_results": {"warnings": ["Alone, the slab of ZnPdF₆ has states deep in its gap, as a face that isn't fully reconstructed does. Its bare levels, the dipole and the work may therefore be far from a real surface's, and so may the line-up where the crystals hardly bond.", "The slab of NdSF carries a field, by which its levels are put 0.18 eV higher at the interface than in its middle. The values are less sure for that.", "The joined cell has next to no gap in r²SCAN, so the offsets depend on how the states there are filled.", "The joined cell has rearranged, moving an atom of F in ZnPdF₆ by 2.0 Å and an atom of Nd in NdSF by 2.0 Å, and another search could end elsewhere.", "The crystals have begun to react or mix, and the values include that. These atoms have lost at least half of their shortest bonds to their own crystal, and are bonded to the other: 1 F of ZnPdF₆ (from Pd to Nd)."]}, "run_times": ["structure search with the learned potential PET-MAD and D3 (218 atoms): 905 s on 16 vCPUs (AMD EPYC).", "r²SCAN+rVV10 potentials and edges of a bulk crystal in our DFT code, 2 runs (6 to 8 atoms): 4 to 8 s each on 16 vCPUs (AMD EPYC).", "HSE06 band edges of a bulk crystal in our DFT code (8 atoms): 15 s on 16 vCPUs (AMD EPYC).", "HSE06 band edges of a bulk crystal in our DFT code (6 atoms): 16 s on 16 vCPUs (AMD EPYC).", "r²SCAN+rVV10 relaxation of a slab in our DFT code, 3 runs (90 to 218 atoms): 120 to 1,216 s each on 16 vCPUs (AMD EPYC, Intel Xeon).", "r²SCAN+rVV10 single point of a slab in our DFT code, 3 runs (90 to 218 atoms): 38 to 351 s each on 16 vCPUs (Intel Xeon)."]}